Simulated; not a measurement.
{"property": "nucleation of a metal on a surface: a small cluster, flat against heaped", "metal": "Rh", "atoms": 6, "substrate": "TiN(111), with a full layer of NH in the places of the next N", "series": ["Rh clusters on TiN(111), with a full layer of NH in the places of the next N, by the number of atoms", "Clusters of 6 atoms on TiN(111), with a full layer of NH in the places of the next N, by the metal", "Clusters of 6 Rh atoms, by the substrate"], "slab": "The slab was cut from the bulk crystal, with 7 atomic layers, of which 4 are Ti. The lowest 3 are held at the bulk's places. A held layer of O covers its back. Its cell has 120 atoms. The full, ordered layer is an idealised ending.", "method": "Plane-wave PAW DFT, with a dipole correction, a 3×3 k-mesh and 0.15 eV of Gaussian smearing, from which the energies are extrapolated to none. r²SCAN+rVV10 (cutoff 570 eV) chose the structures. RPBE (510 eV) and PBEsol (510 eV) relaxed those again wherever they give a value, with no wider search. All are on r²SCAN+rVV10's lattice. In the DFT code each final energy had a search for lower electronic states with collinear spins, which doesn't try every magnetic order. There is no spin–orbit, zero-point or thermal term, and no vibrations were calculated. The free atom is in each method's lowest state, which needn't be the real atom's.", "search": "The learned potentials PET-MAD-S v1.6.0 and PET-OMat-S v1.0.0 (with D3) and a third one relaxed 578 random, grown and altered starts, some of them as deep as the lone adatom, and any that split or came within 4.3 Å of its periodic image was dropped. r²SCAN+rVV10 at 450 eV on a 2×2 k-mesh shifted off Γ began to relax 29 of their low structures, and went on with 11, of which 6 had the full settings. A potential also chose some of the relaxations' steps, but every structure here ends on DFT's own forces (at most 0.06 eV/Å, or 0.08 in the other relaxed methods).", "definitions": "A cluster is heaped if an atom sits on top of others, or stands over 1.2 Å above one and clearly further from the slab, so an upright one counts. Any other is called flat, and can be tilted, puckered or even three-dimensional. Either may be a saddle. One under which a bond of the slab has parted counts apart, as reacted. Reactions, alloying and defects weren't searched for. But for their difference, the energies are of the lower of flat and heaped, and a positive binding is a gain.", "known_errors": "This method missed our own marks against measurements. In r²SCAN+rVV10, dimers' binding on metals had a median error of 47% (0.09 eV; always guessing the measured median gives 34%), too strong in 6 of 14, with the right sign in 10 of 11 changes over 0.1 eV. Lone atoms' binding, nearly all on metals, had a median error of 26% (0.53 eV; always guessing the measured median gives 15%), too strong in 21 of 26, with the right sign in 48 of 62 changes over 0.1 eV. Whether the flat cluster of six is the lower gave the observed wetting in 50 of 59 pairs, and wrongly said 'wets' in 9 and 'does not wet' in 0, while guessing that metals alone are wetted gets 50. No nitride, silica or passivated face was among these. A search of twice the effort from another seed, on 25 random pairs of this sort, ended over 0.1 eV lower for 8 of 129 structures and as much higher for 1 (by at most 1.2 eV, or 11% of that one's binding against free atoms). It found 6 forms that the first hadn't, and missed 3. With a denser mesh (and a metal one layer thicker) or a wider sheet, the binding per atom of 12 clusters of four against free atoms moved by at most 0.09 eV (2%). Heaped less flat moved by at most 0.11 eV (10% of its mean size), but for one case whose new search missed the lowest heap, by 2.0 eV.", "doubts": ["Some of these results are doubtful; see the notes after them."], "energies_eV": {"heaped less flat, for the whole cluster (positive if flat is lower)": {"r²SCAN+rVV10": -2.54, "RPBE": -1.68, "PBEsol": -3.09}, "binding per atom, against lone adatoms": {"r²SCAN+rVV10": 1.09, "RPBE": 1.26, "PBEsol": 0.59}, "binding of the last atom, against a lone adatom": {"r²SCAN+rVV10": 1.74, "RPBE": 1.93, "PBEsol": 1.32}, "energy per atom over the bulk metal": {"r²SCAN+rVV10": 2.42, "RPBE": 2.06, "PBEsol": 2.44}, "binding per atom, against free atoms": {"r²SCAN+rVV10": 3.37, "RPBE": 2.93, "PBEsol": 4.24}, "binding against two clusters, of 4 and 2 atoms": {"r²SCAN+rVV10": 3.09, "RPBE": 3.06, "PBEsol": 2.62}, "binding against two clusters, of 3 and 3 atoms": {"r²SCAN+rVV10": 3.71, "RPBE": 4.04}}, "agreement_on_the_sign": {"heaped less flat, for the whole cluster (positive if flat is lower)": "all 3 methods agree", "binding per atom, against lone adatoms": "all 3 methods agree"}, "reacted_over_the_lowest_intact_in_r²SCAN+rVV10_eV": -2.15, "structures_in_r²SCAN+rVV10": {"surface_cell_ang": [[10.35, 0.0], [-5.17, 8.96]], "flat": {"shape": "planar", "raised_atoms": 0, "distances_between_neighbours_ang": [2.29, 2.32, 2.33, 2.38, 2.38, 2.39, 2.39], "each_atom's_nearest_in_the_slab_ang": ["H 2.03", "H 2.04", "H 2.94, H 3.19", "H 2.94, H 3.19", "H 2.01", "H 2.01"], "heights_over_the_clean_slab's_highest_atom_but_H_ang": [3.02, 3.02, 3.71, 3.7, 3.03, 3.02], "largest_move_of_a_slab_atom_but_H_ang": 0.04, "bader_charge_e": -0.36, "atoms'_Hirshfeld_moments_muB": [1.3, 1.3, 1.1, 1.1, 1.3, 1.3], "moment_of_the_cell_muB": 7.3, "work_function_eV": 4.44, "binding_within_the_cluster_lifted_off_and_frozen_eV": 15.36, "binding_of_that_frozen_cluster_to_the_slab_eV": 2.3, "distance_to_its_periodic_image_ang": 5.8, "atoms_from_its_middle_ang": ["Rh 2.16 -1.39 -0.23", "Rh 0.15 -2.56 -0.23", "Rh -0.99 -0.57 0.46", "Rh 0.99 0.58 0.45", "Rh -2.16 1.39 -0.22", "Rh -0.15 2.56 -0.23"], "nearest_slab_atoms_ang": ["H -2.30 1.30 -2.23", "H 0.02 2.64 -2.23", "H 2.44 -1.54 -2.24", "H 0.12 -2.89 -2.24", "H 0.10 -0.17 -2.25", "N -2.49 1.34 -3.28", "N 0.08 2.83 -3.28", "N 2.66 -1.63 -3.28", "N 0.08 -3.12 -3.28", "H 2.55 1.28 -2.24", "H -2.38 -1.57 -2.24"]}, "heaped": {"shape": "three-dimensional", "raised_atoms": 4, "distances_between_neighbours_ang": [2.34, 2.35, 2.41, 2.43, 2.43, 2.46, 2.47, 2.47, 2.47], "each_atom's_nearest_in_the_slab_ang": ["N 2.12, N 2.13, N 2.16, H 2.36, H 2.38", "H 3.16", "H 2.96, H 2.98, H 3.22", "H 3.00, H 3.09, H 3.11", "H 3.17", "N 2.11, H 2.27"], "heights_over_the_clean_slab's_highest_atom_but_H_ang": [1.21, 3.84, 3.22, 3.24, 3.9, 1.93], "largest_move_of_a_slab_atom_but_H_ang": 0.16, "bader_charge_e": 0.26, "atoms'_Hirshfeld_moments_muB": [0.0, 1.4, 1.2, 1.1, 1.2, 0.2], "moment_of_the_cell_muB": 5.4, "work_function_eV": 3.78, "binding_within_the_cluster_lifted_off_and_frozen_eV": 16.63, "binding_of_that_frozen_cluster_to_the_slab_eV": 3.58, "distance_to_its_periodic_image_ang": 7.1, "atoms_from_its_middle_ang": ["Rh -0.67 -0.05 -1.68", "Rh 0.99 -1.18 0.95", "Rh -1.27 -1.35 0.33", "Rh -1.47 1.10 0.35", "Rh 0.77 1.29 1.01", "Rh 1.64 0.19 -0.96"], "nearest_slab_atoms_ang": ["N 2.76 -0.05 -2.74", "N 0.13 -1.63 -2.85", "N 0.11 1.53 -2.86", "N -2.51 -0.07 -2.82", "H 3.51 -0.39 -2.12", "H 0.38 -2.14 -2.00", "H 0.28 2.10 -2.02", "H -3.10 -0.07 -1.99", "Ti 1.02 -0.06 -3.85", "Ti -1.61 -1.57 -3.93", "Ti -1.62 1.45 -3.94", "H -2.44 -3.01 -1.86", "H -2.44 2.89 -1.86", "H 2.66 2.92 -1.88"]}, "reacted": {"shape": "planar", "distances_between_neighbours_ang": [2.64, 2.64, 2.65, 2.65, 2.7, 2.7, 3.0, 3.07, 3.07], "each_atom's_nearest_in_the_slab_ang": ["N 1.93, N 2.01, N 2.01", "H 1.91, N 1.98, N 2.02, N 2.02", "N 2.01, N 2.01, N 2.05", "H 1.91, N 1.98, N 2.02, N 2.02", "H 1.85, N 2.03, N 2.03, N 2.03", "N 2.01, N 2.01, N 2.05"], "heights_over_the_clean_slab's_highest_atom_but_H_ang": [0.86, 0.92, 0.78, 0.92, 0.84, 0.78], "slab_bonds_parted": {"H–N": 1, "N–Ti": 4}, "largest_move_of_a_slab_atom_but_H_ang": 0.86, "bader_charge_e": 1.77, "atoms'_Hirshfeld_moments_muB": [0.0, 0.0, 0.0, 0.0, 0.0, 0.0], "moment_of_the_cell_muB": 0.0, "work_function_eV": 3.31, "distance_to_its_periodic_image_ang": 5.5, "atoms_from_its_middle_ang": ["Rh 1.78 0.00 0.01", "Rh -0.90 1.50 0.07", "Rh 1.55 -2.63 -0.07", "Rh -0.90 -1.50 0.07", "Rh -3.08 0.00 -0.01", "Rh 1.55 2.63 -0.07"], "nearest_slab_atoms_ang": ["H -1.57 0.00 1.05", "N 0.05 0.00 -0.82", "N 3.16 -1.45 -0.20", "N 3.16 1.45 -0.20", "N -0.30 -3.40 -0.25", "N -0.30 3.40 -0.25", "N -2.84 2.01 -0.22", "N -2.84 -2.01 -0.22", "N -4.98 0.00 -0.73", "N 2.50 4.32 -0.73", "N 2.50 -4.32 -0.73", "H -5.48 0.00 0.15", "H 2.76 4.74 0.16", "H 2.76 -4.74 0.16", "Ti 0.84 -1.45 -2.11", "Ti 0.84 1.45 -2.11", "Ti -1.67 0.00 -2.10", "H -0.60 4.03 0.49", "H -0.60 -4.03 0.49", "Ti 3.56 0.00 -1.87", "H 3.86 -1.54 0.54", "H 3.86 1.54 0.54", "H -3.26 -2.59 0.50", "H -3.26 2.59 0.50", "Ti 3.46 -2.87 -1.86", "Ti 3.46 2.87 -1.86", "Ti 0.77 -4.41 -1.87", "Ti 0.77 4.41 -1.87", "Ti -1.77 3.05 -1.89", "Ti -1.77 -3.05 -1.89", "Ti -4.20 1.56 -1.87", "Ti -4.20 -1.56 -1.87", "N 1.73 -2.97 -3.16", "N 1.73 2.97 -3.16", "N -3.42 0.00 -3.14", "N 1.76 0.00 -3.18", "N -0.87 -1.51 -3.18", "N -0.87 1.51 -3.18"]}}, "lone_adatom": {"binding_against_the_free_atom_eV": {"r²SCAN+rVV10": 2.28, "RPBE": 1.67, "PBEsol": 3.64}, "in_r²SCAN+rVV10": {"each_atom's_nearest_in_the_slab_ang": ["N 2.02, N 2.02, N 2.02"], "heights_over_the_clean_slab's_highest_atom_but_H_ang": [0.83], "largest_move_of_a_slab_atom_but_H_ang": 0.22, "bader_charge_e": 0.16, "atoms'_Hirshfeld_moments_muB": [0.2], "moment_of_the_cell_muB": 0.2, "work_function_eV": 2.7}}, "free_atom's_unpaired_electrons": {"r²SCAN+rVV10": 3.0, "RPBE": 3.0, "PBEsol": 3.0}, "bulk_metal_cohesive_energy_eV": {"r²SCAN+rVV10": 5.79, "RPBE": 4.99, "PBEsol": 6.67}, "clean_slab_in_r²SCAN+rVV10": {"work_function_eV": 2.51}, "other_runs": "Those of the lone adatom, the clean slab and the other references are in this pair's record of two atoms, and each smaller cluster's in its own.", "notes_on_the_results": {"doubts": ["The flat cluster rests on top of the surface's caps, 1.8 Å higher than the foot of the heaped one, which reaches between them, so heaped less flat isn't a preference of shape. Starts at the lone adatom's depth left no lower intact flat one, though a flat one between them may have been missed.", "With 1, 2, 3, 4, 5 and 6 Rh a reacted structure lies lower in r²SCAN+rVV10, so the intact ones that the energies use are only metastable.", "The program questioned the state or energy of the flat cluster of 5 in PBEsol (unconfirmed_state)."]}, "run_times": ["relaxations with a learned potential, and not DFT, 5 runs (126 atoms): 1 to 44 s each on one shared H100.", "search for a cluster's structures on the learned potential PET-MAD-S v1.6.0 (126 atoms): 1,307 s on 8 vCPUs (AMD EPYC).", "search for a cluster's structures on the learned potential PET-OMat-S v1.0.0 (126 atoms): 1,345 s on 8 vCPUs (AMD EPYC).", "r²SCAN+rVV10 points of a first look at a cluster, in the DFT code, 12 runs (126 atoms): 96 to 452 s each on 16 vCPUs (AMD EPYC, Intel Xeon).", "r²SCAN+rVV10 points of a first look at a cluster (first steps chosen on PET-MAD-S v1.6.0, corrected to them), in the DFT code, 9 runs (126 atoms): 110 to 869 s each on 16 vCPUs (AMD EPYC, Intel Xeon).", "r²SCAN+rVV10 points of a first look at a cluster (first steps chosen on PET-OMat-S v1.0.0, corrected to them), in the DFT code, 8 runs (126 atoms): 123 to 291 s each on 16 vCPUs (AMD EPYC, Intel Xeon).", "r²SCAN+rVV10 points that relax a cluster (first steps chosen on PET-MAD-S v1.6.0, corrected to them), in the DFT code, 3 runs (126 atoms): 183 to 537 s each on 16 vCPUs (AMD EPYC, Intel Xeon).", "r²SCAN+rVV10 points that relax a cluster (first steps chosen on PET-OMat-S v1.0.0, corrected to them), in the DFT code, 3 runs (126 atoms): 198 to 309 s each on 16 vCPUs (AMD EPYC, Intel Xeon).", "r²SCAN+rVV10 points that relax a cluster, in the DFT code, 2 runs (126 atoms): 119 to 508 s each on 16 vCPUs (AMD EPYC, Intel Xeon).", "r²SCAN+rVV10 points that relax a cluster, with the search for lower states (first steps chosen on PET-MAD-S v1.6.0, corrected to them), in the DFT code, 3 runs (126 atoms): 928 to 2,096 s each on 32 vCPUs (AMD EPYC, Intel Xeon).", "r²SCAN+rVV10 points that relax a cluster, with the search for lower states, in the DFT code (126 atoms): 1,247 s on 32 vCPUs (AMD EPYC).", "r²SCAN+rVV10 points that relax a cluster, with the search for lower states (first steps chosen on PET-OMat-S v1.0.0, corrected to them), in the DFT code, 2 runs (126 atoms): 834 to 1,209 s each on 32 vCPUs (AMD EPYC).", "search for a cluster's structures at the lone adatom's depth, on the learned potential PET-MAD-S v1.6.0 (126 atoms): 310 s on 16 vCPUs (AMD EPYC).", "search for a cluster's structures at the lone adatom's depth, on the learned potential PET-OMat-S v1.0.0 (126 atoms): 289 s on 16 vCPUs (AMD EPYC).", "RPBE points that relax a cluster, with the search for lower states (first steps chosen on PET-MAD-S v1.6.0, corrected to them), in the DFT code, 2 runs (126 atoms): 802 to 834 s each on 32 vCPUs (AMD EPYC, Intel Xeon).", "PBEsol points that relax a cluster, with the search for lower states (first steps chosen on PET-MAD-S v1.6.0, corrected to them), in the DFT code, 2 runs (126 atoms): 614 to 666 s each on 32 vCPUs (AMD EPYC, Intel Xeon).", "r²SCAN+rVV10 single points of a cluster lifted off its slab, with the search for lower states, in the DFT code, 2 runs (6 atoms): 274 to 576 s each on 8 vCPUs (AMD EPYC)."]}